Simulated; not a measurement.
{"material": "F-43m InSb(111)A on Ibam SiS₂(100)", "family": "junctions of semiconductors and insulators", "design": {"substrate": "SiS2", "film": "InSb", "fit": 1}, "method": "One abrupt interface between two stoichiometric slabs in vacuum, at 0 K, with the film strained to the substrate. Indices are on the axes of each space group's standard setting. Each crystal was relaxed beforehand in r²SCAN+rVV10 in VASP. The learned potential PET-MAD ranked its faces and endings, and with D3 chose the arrangement, and but for magnetic metals and some other magnets set the film's thinning and inner displacements and each slab's far face, which DFT holds as they are. r²SCAN+rVV10 in our DFT code (PAW, 480 eV, dipole correction) relaxed up to 6 Å on each side of the interface, and the same atoms of each slab alone, for up to three pairs of endings. The values are those of the pair whose joined cell has the lowest energy in that DFT, once their unlike far faces are allowed for. The joined cells have the same atoms, and what one far face costs more than another is taken from single points of the same method, on slabs as wide as one repeat of the ending, which have those far faces, as the potential relaxed them, under the same top. Band edges are those of the unstrained bulk crystals in HSE06, plus any spin–orbit shift, lined up by the atoms' potentials in each slab's middle, and followed to the interface along any field there. The spin–orbit shifts of InSb are HSE06's own, on that build. They're how far the whole zone's edges move, against the mean potential, when the coupling is turned on. A bare slab's levels follow its field only until a band edge reaches the Fermi level, but the dipole follows it all the way, as the joined cell's levels do.", "check_against_measurements": {"summary": "The valence offsets were compared with published measurements on 103 pairs, whatever face was measured, and the conduction offsets on 40, many of them derived from measured gaps. They were 0.91 and 0.93 eV off (root mean square). Half of the valence offsets were within 0.38 eV, but 19 missed by over 1 eV, and the worst by 3.9 eV. Sorted afterwards, those with a face that is said to be made neutral by a partly filled plane, or with a warning of a field, did no better than predicting no change, and those with a gap of over 6 eV were about 1.2 eV off. The work and the dipole are unchecked. About a fifth of the library was added after this comparison: most of its magnets, ordered alloys and semimetals, every crystal of over 24 atoms, and those with Pr, Nd or a noble gas.", "properties": {"valence offset": {"bar": "missed, with a mean error in a change of 0.92 eV, against a bar of 0.35 and 1.76 for predicting no change", "least_change_taken_as_resolved": "0.95 eV"}, "conduction offset": {"bar": "missed, with a mean error in a change of 0.70 eV, against a bar of 0.35 and 1.42 for predicting no change", "least_change_taken_as_resolved": "0.95 eV"}}}, "known_limit": "Our DFT code often warns that a k-mesh, which is shifted off Γ, lacks the crystal's symmetry. For 107 bulk crystals with that warning, the HSE06 gaps were within 0.1 eV of VASP's. Its effect on the slabs is untested.", "warnings": ["Nothing tests how far the two crystals would react in time, or whether this interface could be grown. Other faces, endings or oxygen contents can give very different values."], "caution": "Some of these results are doubtful; see the notes after them.", "substrate": {"formula": "SiS2", "space_group": "Ibam", "lattice_lengths_A": [5.58, 9.494, 5.525], "face": "(100)", "cells_in_the_ending": 1, "outer_planes_before_relaxing": "S₂, Si₂ at 1.2 Å, S₂ at 2.3 Å, S₂ at 2.8 Å", "on_the_relaxed_bare_face": "each element's outermost atom lies at a depth of 0.0 Å for S and 1.2 Å for Si", "hse06_gap_eV": 3.87, "r2scan_rvv10_gap_without_spin_orbit_coupling_eV": 3.13, "spin_orbit_coupling_included": false, "bare_ionisation_energy_eV": 6.87, "bare_electron_affinity_eV": 3.0}, "film": {"formula": "InSb", "space_group": "F-43m", "lattice_lengths_A": [6.528, 6.528, 6.528], "face": "(111)A", "cells_in_the_ending": 4, "outer_planes_before_relaxing": "In₃, Sb₄ at 0.9 Å", "on_the_relaxed_bare_face": "each element's outermost atom lies at a depth of 0.0 Å for Sb and 0.0 Å for In", "note": "The lattice lengths are the unstrained crystal's, and the bare levels the strained film's.", "hse06_gap_eV": 0.06, "r2scan_rvv10_gap_without_spin_orbit_coupling_eV": 0.09, "spin_orbit_coupling_included": true, "bare_ionisation_energy_eV": null, "bare_electron_affinity_eV": null}, "fit": "8 cells of InSb(111)A on 3 of SiS₂(100), with [10-1] along [010], in 157.3 Å² and 222 atoms; the film is strained by +3.7% and +2.8% in the plane and −1.8% along its normal", "values": {"valence_offset_eV": 2.71, "conduction_offset_eV": -1.09, "work_of_separation_J_per_m2": 0.14, "shortest_distance_across_A": 3.28, "interface_dipole_eV": 0.25, "alignment": "straddling (type I), with the lower conduction edge in InSb and the higher valence edge in InSb"}, "standard_errors": {"valence_offset_eV": 0.05, "conduction_offset_eV": 0.05, "interface_dipole_eV": 0.05}, "definitions": {"valence_offset_eV": "The film's valence edge less the substrate's.", "conduction_offset_eV": "The film's conduction edge less the substrate's.", "work_of_separation_J_per_m2": "The energy to part the interface into two relaxed slabs, with the film still strained.", "shortest_distance_across_A": "The shortest distance between an atom of the substrate and one of the film.", "interface_dipole_eV": "How far joining raises the film's levels against the substrate's, from where a common vacuum level puts them.", "standard_errors": "Rough allowances for tied endings, a field in a slab, charge in r²SCAN's bands or a semimetal's gap on the k-mesh. They aren't statistical, and leave out the method's own error."}, "search": ["the learned potential PET-MAD, with D3's dispersion, relaxed 32 placings of 2 pairs of endings, and has a work of separation of 0.15 J/m² for this one", "SiS₂ ends, before relaxing and in one cell of its face, in S₂, Si₂ at 1.2 Å, S₂ at 2.3 Å, S₂ at 2.8 Å", "InSb(111)A is made neutral by a partly filled outer plane, and ends, before relaxing and in 4 cells of its face, in In₃, Sb₄ at 0.9 Å"], "other_endings": ["in the same DFT with InSb ending in Sb, In₄ at 2.8 Å, which ranks 0.27 J/m² behind: valence offset +2.48 eV, conduction offset −1.33 eV, dipole +0.23 eV and work of separation 0.18 J/m², with In–S nearest across (its joined cell's furthest atom, of Sb, moved 2.84 Å; less sure, for a field in a slab, a rearranged joined cell and a rearranged bare slab)"], "bonding": "shortest distance across 3.28 Å (In–S, the film's atom first); contacts within 1.17 times their covalent radii and 0.7 Å of both atoms' shortest: none", "structure": {"cell_A": [[0.0, 9.494, 0.0], [-16.574, 0.0, 0.0], [0.0, 0.0, 57.6]], "symbols": "S S Si Si S S S S Si Si S S S S Si Si S S S S Si Si S S S S Si Si S S S S Si Si S S S S Si Si S S S S Si Si S S S S Si Si S S S S Si Si S S S S Si Si S S S S Si Si S S S S Si Si S S S S Si Si S S S S Si Si S S S S Si Si S S S S Si Si S S S S Si Si S S S S Si Si S S S S Si Si S S S S Si Si S S In Sb Sb Sb Sb In In In In Sb Sb Sb Sb In In In In Sb Sb Sb Sb In In In In Sb Sb Sb Sb In In In In Sb Sb Sb Sb In In In In Sb Sb Sb Sb In In In In Sb Sb Sb Sb In In In In Sb Sb Sb Sb In In In In Sb Sb Sb Sb In In In In Sb Sb Sb Sb In In In In Sb Sb Sb Sb In In In In Sb Sb Sb Sb In In In", "substrate_atoms": 126, "positions_from_the_learned_potential_A": [[-8.27, 8.35, 6.96], [-11.03, 1.13, 6.97], [-9.65, 9.48, 8.12], [-6.89, 9.48, 8.13], [-8.27, 1.13, 9.28], [-11.03, 8.33, 9.27], [-11.04, 3.62, 9.82], [-8.28, 5.87, 9.83], [-6.9, 4.74, 11.0], [-9.66, 4.74, 11.0], [-11.04, 5.87, 12.17], [-8.28, 3.61, 12.16], [-8.29, 8.37, 12.63], [-11.05, 1.13, 12.63], [-9.67, 0.0, 13.79], [-6.91, 0.0, 13.79], [-8.29, 1.13, 14.96], [-11.05, 8.37, 14.96], [-11.05, 3.62, 15.42], [-8.29, 5.88, 15.42], [-6.91, 4.75, 16.58], [-9.67, 4.75, 16.58], [-11.05, 5.88, 17.75], [-8.29, 3.62, 17.75], [-8.29, 8.37, 18.21], [-11.05, 1.13, 18.21], [-9.67, 0.0, 19.37], [-6.91, 0.0, 19.37], [-8.29, 1.13, 20.54], [-11.05, 8.37, 20.54], [-11.03, 3.55, 21.01], [-8.31, 5.89, 21.0], [-6.91, 4.78, 22.16], [-9.67, 4.72, 22.16], [-11.07, 5.82, 23.33], [-8.27, 3.64, 23.34], [-8.14, 8.34, 23.86], [-11.1, 0.95, 23.82], [-9.65, 9.36, 24.95], [-6.92, 0.13, 25.06], [-8.43, 1.09, 26.19], [-5.44, 8.64, 26.27], [-2.75, 8.35, 6.96], [-5.51, 1.13, 6.97], [-4.13, 9.48, 8.12], [-1.36, 9.48, 8.13], [-2.74, 1.13, 9.28], [-5.51, 8.33, 9.27], [-5.52, 3.62, 9.82], [-2.75, 5.87, 9.83], [-1.37, 4.74, 11.0], [-4.13, 4.74, 11.0], [-5.52, 5.87, 12.17], [-2.75, 3.61, 12.16], [-2.76, 8.37, 12.63], [-5.52, 1.13, 12.63], [-4.14, 0.0, 13.79], [-1.38, 0.0, 13.79], [-2.76, 1.13, 14.96], [-5.52, 8.37, 14.96], [-5.52, 3.62, 15.42], [-2.76, 5.88, 15.42], [-1.38, 4.75, 16.58], [-4.14, 4.75, 16.58], [-5.52, 5.88, 17.75], [-2.76, 3.62, 17.75], [-2.76, 8.37, 18.21], [-5.52, 1.13, 18.21], [-4.14, 0.0, 19.37], [-1.38, 0.0, 19.37], [-2.76, 1.13, 20.54], [-5.52, 8.37, 20.54], [-5.52, 3.68, 20.98], [-2.75, 5.96, 21.02], [-1.38, 4.78, 22.16], [-4.14, 4.81, 22.15], [-5.53, 5.91, 23.35], [-2.78, 3.68, 23.33], [-2.82, 8.56, 23.82], [-5.6, 1.36, 23.92], [-4.13, 0.27, 24.99], [-1.37, 0.15, 24.96], [-2.68, 1.44, 26.04], [-0.14, 8.4, 26.19], [-13.79, 8.35, 6.96], [-16.56, 1.13, 6.97], [-15.18, 9.48, 8.12], [-12.41, 9.48, 8.13], [-13.79, 1.13, 9.28], [-16.56, 8.33, 9.27], [-16.56, 3.62, 9.82], [-13.8, 5.87, 9.83], [-12.42, 4.74, 11.0], [-15.18, 4.74, 11.0], [-16.57, 5.87, 12.17], [-13.8, 3.61, 12.16], [-13.81, 8.37, 12.63], [-16.57, 1.13, 12.63], [-15.19, 0.0, 13.79], [-12.43, 0.0, 13.79], [-13.81, 1.13, 14.96], [-16.57, 8.37, 14.96], [-16.57, 3.62, 15.42], [-13.81, 5.88, 15.42], [-12.43, 4.75, 16.58], [-15.19, 4.75, 16.58], [-16.57, 5.88, 17.75], [-13.81, 3.62, 17.75], [-13.81, 8.37, 18.21], [-16.57, 1.13, 18.21], [-15.19, 0.0, 19.37], [-12.43, 0.0, 19.37], [-13.81, 1.13, 20.54], [-16.57, 8.37, 20.54], [-0.03, 3.62, 21.0], [-13.8, 5.82, 20.98], [-12.43, 4.69, 22.15], [-15.19, 4.72, 22.16], [-16.55, 5.86, 23.35], [-13.82, 3.58, 23.34], [-13.89, 8.15, 23.9], [-16.43, 1.18, 23.87], [-15.21, 9.38, 25.06], [-12.41, 9.24, 24.98], [-13.72, 0.86, 26.27], [-10.97, 8.06, 26.02], [-1.47, 7.13, 50.64], [-1.47, 7.12, 47.71], [-5.61, 0.01, 48.08], [-1.48, 2.37, 48.08], [-5.61, 4.73, 48.08], [-8.31, 4.84, 47.13], [-4.23, 2.37, 47.15], [-8.31, 9.39, 47.13], [-4.35, 7.12, 47.13], [-8.36, 4.75, 44.28], [-4.22, 2.37, 44.28], [-8.36, 9.49, 44.28], [-4.22, 7.12, 44.28], [-6.97, 7.12, 43.41], [-2.83, 4.75, 43.41], [-6.97, 2.37, 43.41], [-2.83, 9.49, 43.41], [-6.98, 7.12, 40.58], [-2.84, 4.75, 40.58], [-6.98, 2.37, 40.58], [-2.84, 9.49, 40.58], [-5.59, 9.49, 39.71], [-1.45, 7.12, 39.71], [-5.59, 4.75, 39.71], [-1.45, 2.37, 39.71], [-5.6, 9.49, 36.88], [-1.45, 7.12, 36.88], [-5.6, 4.75, 36.88], [-1.45, 2.37, 36.88], [-4.21, 2.37, 36.01], [-8.35, 4.75, 36.01], [-4.21, 7.12, 36.01], [-8.35, 9.49, 36.01], [-4.18, 2.36, 33.19], [-8.35, 4.71, 33.19], [-4.22, 7.1, 33.2], [-8.35, 0.0, 33.2], [-2.8, 4.76, 32.27], [-6.99, 7.11, 32.35], [-2.82, 9.45, 32.3], [-6.94, 2.35, 32.27], [-2.69, 5.0, 29.41], [-7.01, 7.09, 29.5], [-2.66, 9.16, 29.49], [-7.21, 2.35, 29.43], [-5.45, 0.11, 29.28], [-1.71, 2.34, 29.4], [-5.49, 4.58, 29.42], [-9.75, 2.39, 50.64], [-9.76, 2.37, 47.71], [-13.9, 4.76, 48.08], [-9.77, 7.12, 48.08], [-13.89, 9.48, 48.08], [-0.03, 0.1, 47.13], [-12.52, 7.12, 47.15], [-0.03, 4.64, 47.13], [-12.64, 2.37, 47.13], [-0.07, 9.49, 44.28], [-12.5, 7.12, 44.28], [-0.07, 4.75, 44.28], [-12.5, 2.37, 44.28], [-15.26, 2.37, 43.41], [-11.12, 9.49, 43.41], [-15.26, 7.12, 43.41], [-11.12, 4.75, 43.41], [-15.27, 2.37, 40.58], [-11.12, 9.49, 40.58], [-15.27, 7.12, 40.58], [-11.12, 4.75, 40.58], [-13.88, 4.75, 39.71], [-9.73, 2.37, 39.71], [-13.88, 9.49, 39.71], [-9.73, 7.12, 39.71], [-13.88, 4.75, 36.88], [-9.74, 2.37, 36.88], [-13.88, 9.49, 36.88], [-9.74, 7.12, 36.88], [-12.5, 7.12, 36.01], [-0.07, 9.49, 36.01], [-12.5, 2.37, 36.01], [-0.07, 4.75, 36.01], [-12.47, 7.12, 33.19], [-0.07, 9.48, 33.2], [-12.51, 2.39, 33.2], [-0.06, 4.78, 33.19], [-11.11, 0.03, 32.31], [-15.28, 2.38, 32.36], [-11.09, 4.73, 32.26], [-15.23, 7.14, 32.26], [-10.95, 0.32, 29.49], [-15.3, 2.38, 29.51], [-10.97, 4.48, 29.4], [-15.5, 7.13, 29.43], [-13.78, 4.9, 29.42], [-9.99, 7.14, 29.4], [-13.75, 9.36, 29.28]], "relaxed_positions_A": [[-8.27, 8.35, 6.96], [-11.03, 1.13, 6.97], [-9.65, 9.48, 8.12], [-6.89, 9.48, 8.13], [-8.27, 1.13, 9.28], [-11.03, 8.33, 9.27], [-11.04, 3.62, 9.82], [-8.28, 5.87, 9.83], [-6.9, 4.74, 11.0], [-9.66, 4.74, 11.0], [-11.04, 5.87, 12.17], [-8.28, 3.61, 12.16], [-8.29, 8.37, 12.63], [-11.05, 1.13, 12.63], [-9.67, 0.0, 13.79], [-6.91, 0.0, 13.79], [-8.29, 1.13, 14.96], [-11.05, 8.37, 14.96], [-11.05, 3.62, 15.42], [-8.29, 5.88, 15.42], [-6.91, 4.75, 16.58], [-9.67, 4.75, 16.58], [-11.05, 5.88, 17.75], [-8.29, 3.62, 17.75], [-8.29, 8.37, 18.21], [-11.05, 1.13, 18.21], [-9.67, 0.0, 19.37], [-6.91, 0.0, 19.37], [-8.29, 1.13, 20.54], [-11.05, 8.37, 20.54], [-11.04, 3.56, 21.0], [-8.31, 5.88, 20.99], [-6.91, 4.77, 22.16], [-9.67, 4.72, 22.15], [-11.06, 5.83, 23.32], [-8.27, 3.63, 23.34], [-8.15, 8.33, 23.86], [-11.09, 0.96, 23.81], [-9.66, 9.36, 24.96], [-6.92, 0.1, 25.06], [-8.42, 1.08, 26.2], [-5.44, 8.58, 26.24], [-2.75, 8.35, 6.96], [-5.51, 1.13, 6.97], [-4.13, 9.48, 8.12], [-1.36, 9.48, 8.13], [-2.74, 1.13, 9.28], [-5.51, 8.33, 9.27], [-5.52, 3.62, 9.82], [-2.75, 5.87, 9.83], [-1.37, 4.74, 11.0], [-4.13, 4.74, 11.0], [-5.52, 5.87, 12.17], [-2.75, 3.61, 12.16], [-2.76, 8.37, 12.63], [-5.52, 1.13, 12.63], [-4.14, 0.0, 13.79], [-1.38, 0.0, 13.79], [-2.76, 1.13, 14.96], [-5.52, 8.37, 14.96], [-5.52, 3.62, 15.42], [-2.76, 5.88, 15.42], [-1.38, 4.75, 16.58], [-4.14, 4.75, 16.58], [-5.52, 5.88, 17.75], [-2.76, 3.62, 17.75], [-2.76, 8.37, 18.21], [-5.52, 1.13, 18.21], [-4.14, 0.0, 19.37], [-1.38, 0.0, 19.37], [-2.76, 1.13, 20.54], [-5.52, 8.37, 20.54], [-5.52, 3.68, 20.97], [-2.75, 5.95, 21.0], [-1.38, 4.78, 22.15], [-4.15, 4.81, 22.15], [-5.54, 5.9, 23.34], [-2.77, 3.67, 23.32], [-2.8, 8.55, 23.82], [-5.6, 1.34, 23.91], [-4.13, 0.24, 24.99], [-1.37, 0.15, 24.97], [-2.71, 1.43, 26.04], [-0.13, 8.43, 26.2], [-13.79, 8.35, 6.96], [-16.56, 1.13, 6.97], [-15.18, 9.48, 8.12], [-12.41, 9.48, 8.13], [-13.79, 1.13, 9.28], [-16.56, 8.33, 9.27], [-16.56, 3.62, 9.82], [-13.8, 5.87, 9.83], [-12.42, 4.74, 11.0], [-15.18, 4.74, 11.0], [-16.57, 5.87, 12.17], [-13.8, 3.61, 12.16], [-13.81, 8.37, 12.63], [-16.57, 1.13, 12.63], [-15.19, 0.0, 13.79], [-12.43, 0.0, 13.79], [-13.81, 1.13, 14.96], [-16.57, 8.37, 14.96], [-16.57, 3.62, 15.42], [-13.81, 5.88, 15.42], [-12.43, 4.75, 16.58], [-15.19, 4.75, 16.58], [-16.57, 5.88, 17.75], [-13.81, 3.62, 17.75], [-13.81, 8.37, 18.21], [-16.57, 1.13, 18.21], [-15.19, 0.0, 19.37], [-12.43, 0.0, 19.37], [-13.81, 1.13, 20.54], [-16.57, 8.37, 20.54], [-0.02, 3.63, 20.98], [-13.8, 5.83, 20.97], [-12.43, 4.7, 22.15], [-15.19, 4.73, 22.16], [-16.56, 5.87, 23.34], [-13.82, 3.59, 23.33], [-13.89, 8.18, 23.9], [-16.44, 1.19, 23.86], [-15.2, 9.41, 25.06], [-12.42, 9.27, 24.98], [-13.72, 0.92, 26.24], [-11.0, 8.08, 26.03], [-1.48, 7.13, 50.67], [-1.48, 7.11, 47.74], [-5.62, 0.01, 48.11], [-1.5, 2.37, 48.11], [-5.62, 4.73, 48.11], [-8.32, 4.84, 47.16], [-4.24, 2.37, 47.17], [-8.32, 9.39, 47.16], [-4.36, 7.12, 47.16], [-8.37, 4.74, 44.31], [-4.23, 2.37, 44.31], [-8.37, 9.49, 44.31], [-4.23, 7.12, 44.31], [-6.98, 7.12, 43.44], [-2.84, 4.74, 43.44], [-6.98, 2.37, 43.44], [-2.84, 9.49, 43.44], [-6.99, 7.12, 40.61], [-2.85, 4.74, 40.61], [-6.99, 2.37, 40.61], [-2.85, 9.49, 40.61], [-5.6, 9.49, 39.74], [-1.46, 7.12, 39.74], [-5.6, 4.74, 39.74], [-1.46, 2.37, 39.74], [-5.61, 9.49, 36.91], [-1.47, 7.12, 36.91], [-5.61, 4.74, 36.91], [-1.47, 2.37, 36.91], [-4.22, 2.37, 36.04], [-8.36, 4.74, 36.04], [-4.22, 7.12, 36.04], [-8.36, 9.49, 36.04], [-4.18, 2.36, 33.19], [-8.35, 4.72, 33.2], [-4.22, 7.1, 33.21], [-8.35, 0.01, 33.2], [-2.81, 4.75, 32.26], [-6.99, 7.11, 32.35], [-2.82, 9.45, 32.31], [-6.94, 2.36, 32.28], [-2.67, 5.01, 29.39], [-7.01, 7.1, 29.48], [-2.66, 9.14, 29.47], [-7.2, 2.36, 29.42], [-5.46, 0.12, 29.35], [-1.7, 2.33, 29.41], [-5.46, 4.58, 29.4], [-9.76, 2.38, 50.67], [-9.77, 2.37, 47.74], [-13.91, 4.75, 48.11], [-9.78, 7.11, 48.11], [-13.91, 9.48, 48.11], [-0.04, 0.09, 47.16], [-12.53, 7.12, 47.17], [-0.04, 4.64, 47.16], [-12.65, 2.37, 47.16], [-0.08, 9.49, 44.31], [-12.51, 7.12, 44.31], [-0.08, 4.74, 44.31], [-12.51, 2.37, 44.31], [-15.27, 2.37, 43.44], [-11.13, 9.49, 43.44], [-15.27, 7.12, 43.44], [-11.13, 4.74, 43.44], [-15.28, 2.37, 40.61], [-11.13, 9.49, 40.61], [-15.28, 7.12, 40.61], [-11.13, 4.74, 40.61], [-13.89, 4.74, 39.74], [-9.74, 2.37, 39.74], [-13.89, 9.49, 39.74], [-9.74, 7.12, 39.74], [-13.9, 4.74, 36.91], [-9.75, 2.37, 36.91], [-13.9, 9.49, 36.91], [-9.75, 7.12, 36.91], [-12.51, 7.12, 36.04], [-0.08, 9.49, 36.04], [-12.51, 2.37, 36.04], [-0.08, 4.74, 36.04], [-12.47, 7.12, 33.19], [-0.06, 9.48, 33.21], [-12.51, 2.39, 33.21], [-0.07, 4.77, 33.2], [-11.11, 0.03, 32.31], [-15.28, 2.38, 32.35], [-11.1, 4.73, 32.26], [-15.22, 7.12, 32.28], [-10.94, 0.34, 29.47], [-15.3, 2.38, 29.48], [-10.95, 4.47, 29.39], [-15.49, 7.12, 29.42], [-13.75, 4.9, 29.4], [-9.99, 7.15, 29.4], [-13.75, 9.36, 29.35]], "largest_force_eV_per_A": 0.04}, "notes_on_the_results": {"warnings": ["The slab of InSb carries a field, by which its levels are put 0.34 eV lower at the interface than in its middle. The values are less sure for that.", "InSb's bare levels, and so the dipole, are those of its partly filled plane, and may be far from a real surface's. So may the line-up, where the crystals hardly bond.", "Spin–orbit coupling may close or invert InSb's gap, so its edges may be out by a few tenths of an eV.", "The joined cell has next to no gap in r²SCAN, so the offsets depend on how the states there are filled.", "The comparison with measurements ranked the pairs of endings by their works of separation less the learned potential's costs of cutting their faces, and wasn't repeated with this ranking.", "The comparison with measurements had no search of the whole zone, and took every spin–orbit shift from r²SCAN, so it doesn't test how the edges of InSb are found here."], "why_null": "Values of bare_ionisation_energy_eV and bare_electron_affinity_eV that aren't known to be sound are left out."}, "run_times": ["structure search with the learned potential PET-MAD and D3 (222 atoms): 442 s on 16 vCPUs (Intel Xeon).", "r²SCAN+rVV10 potentials and edges of a bulk crystal in our DFT code, 2 runs (2 to 6 atoms): 4 to 5 s each on 16 vCPUs (AMD EPYC).", "HSE06 band edges of a bulk crystal in our DFT code, 2 runs (2 to 6 atoms): 6 to 7 s each on 16 vCPUs (AMD EPYC).", "r²SCAN+rVV10 relaxation of a slab in our DFT code, 7 runs (96 to 222 atoms): 103 to 3,662 s each on 16 vCPUs (AMD EPYC, Intel Xeon).", "r²SCAN+rVV10 single point of a slab in our DFT code, 5 runs (96 to 222 atoms): 91 to 665 s each on 16 vCPUs (Intel Xeon).", "r²SCAN+rVV10 single points of two or three slabs that differ in their far faces, for the ranking, in our DFT code (48 to 56 atoms): 212 s on 16 vCPUs (Intel Xeon).", "HSE06 band edges of SiS₂, at listed points and over the zone, in our DFT code (6 atoms): 10 s on 16 vCPUs (Intel Xeon).", "HSE06 band edges of InSb, at listed points and over the zone, in our DFT code (2 atoms): 8 s on 16 vCPUs (AMD EPYC).", "HSE06 band edges of InSb over the zone, without and with spin–orbit coupling, each started from r²SCAN, in our DFT code (2 atoms): 74 s on 16 vCPUs (Intel Xeon)."]}